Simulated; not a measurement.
{"series": "The size of Sb on a site of N in crystals with a gap, at the charge 0", "what_changes": "the host", "about": "These values are gathered from the members' own records, and the series may have further members that aren't given here. A pair of members is compared in the methods that have both. The methods disagree on it if two put it in opposite orders, each by more than any stated margin, and it's otherwise too close to tell if one is within that margin. Signs are counted likewise. A percentage is null where the mean size is within the margin. Agreement between methods doesn't show that they're right.", "quantities": [{"quantity": "the relaxation volume, in Å³", "methods_and_checks": ["Plane-wave PAW DFT, from supercells' stresses, with each method on its own lattice. Against measurements, and as a share of their mean size, HSE06 missed the volumes of 12 dopants in Si, Ge, GaAs and diamond by 20% on average, the pressure shifts of 16 levels in Si, Ge, GaAs and InP by 19%, and the traceless dipoles of 6 defects in Si and diamond by 26%, with every clear sign right. Most of those levels' shifts are largely the band's own. No other host was checked, and so no oxide or nitride."], "members": [{"member": "wurtzite AlN", "HSE06": 24.0, "DD-r²SCAN": 24.0, "r²SCAN": 24.4}, {"member": "wurtzite GaN", "HSE06": 24.2, "DD-r²SCAN": 24.0, "r²SCAN": 24.5}, {"member": "β-Si3N4", "HSE06": 15.5, "DD-r²SCAN": 15.6, "r²SCAN": 15.9}], "agreement": {"margin": 0.7, "all methods": {"on_each_member's_sign": {"agree": 3, "disagree": 0}, "on_each_pair's_order": {"agree": 2, "disagree": 0, "too_close_to_tell": 1}}, "DD-r²SCAN against HSE06": {"on_each_member's_sign": {"agree": 3, "disagree": 0}, "on_each_pair's_order": {"agree": 2, "disagree": 0, "too_close_to_tell": 1}, "mean_difference": -0.0333, "mean_absolute_difference_as_percent_of_the_mean_size": 0.5, "mean_absolute_difference_in_changes_between_members_as_percent_of_their_mean_size": 3.4}, "r²SCAN against HSE06": {"on_each_member's_sign": {"agree": 3, "disagree": 0}, "on_each_pair's_order": {"agree": 2, "disagree": 0, "too_close_to_tell": 1}, "mean_difference": 0.367, "mean_absolute_difference_as_percent_of_the_mean_size": 1.7, "mean_absolute_difference_in_changes_between_members_as_percent_of_their_mean_size": 1.1}}}]}